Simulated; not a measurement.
{"series": "Thermal ALD on Ru(0001) from Ru(cymene)(tmm)", "what_changes": "the co-reactant", "about": "These values are gathered from the members' own records, and the series may have further members that aren't given here. A pair of members is compared in the methods that have both. The methods disagree on it if two put it in opposite orders, each by more than any stated margin, and it's otherwise too close to tell if one is within that margin. Signs are counted likewise. A percentage is null where the mean size is within the margin. Agreement between methods doesn't show that they're right.", "quantities": [{"quantity": "the lowest temperature at which the film grows, limited or not, in K", "methods_and_checks": ["Our own mean-field simulations of thermal ALD on one face of the film, every 25 °C from 50 to 650 °C, with rate constants from plane-wave DFT: rev-vdW-DF2's structures and vibrations, and each functional's single points. Doses are 10 Pa of the precursor for 2 s and 100 Pa of each co-reactant for 10 s. optB88-vdW is close kin to rev-vdW-DF2, and RPBE has no dispersion, which can give a molecule a false barrier to landing. The model has only the film's own surface and buries free carbon only where a quantity says so, so it can miss the decomposition that ends a real window. It assumes that by-products never return, so that an uphill cycle can run, that a dose of Si or B limits itself, and that just one layer of a compound film can react in a cycle, and mixes freely. It also assumes that H and a co-reactant's own species don't crowd the precursor's, though in DFT's layers they do. Many windows rest on that, so a note gives rev-vdW-DF2's value with shared crowding where it differs. Each cycle has its own list of steps, whose choice can change a carbon-bearing precursor's growth hundreds of times, and decide whether there is any. A full layer can jam, since a step's products need their whole size in it, which can give a false lack of growth. Growth can be very sensitive to those sizes: making one residue 7% smaller cut one cycle's a hundredfold, and giving fragments that differ only in H their own sizes, in place of one, moved some onsets by over 200 K, in several functionals alike. Growth counts as the film's where it's near its composition, the precursor doesn't go on depositing with its residues, and no one foreign solid stays favoured, with over one atom a nm² of its foreign elements on the face, through all the doses (in unlimited growth, the precursor's) of the last cycle, or of most of the last ones where they swing. One usually is after some dose, so a real film may be impure. Growth doesn't count as self-limited where a longer dose of the precursor, or of a co-reactant with Al or Zn, was found to raise the deposit steeply, to several layers. All four functionals put every checked deposition from a halide, a carbonyl or RuO4 too far uphill, by about half of its enthalpy's mean size, so a lack of growth, or etching, may be false even where they agree. This model missed our pass mark against published processes (70% of each outcome right, and temperatures within 50 K, better than guessing their median and 75% in order). So did an earlier version, whose cases guided its changes. It ran at its own doses, on flat faces, and is fitted to no case, but wasn't built blind to any. Growth counted, self-limited or not, at any temperature that the paper tried, unless one foreign solid stayed favoured. The figures are rev-vdW-DF2's. Its new cases are too few for a pass. Of 6 processes that grew the metal, it grew it in 3, but all of those are just old cases with one more dose. In 6 that grew an oxide or a nitride, it grew no metal, but nothing else either. For 7 precursors, its temperatures of decomposition were a mean 219 K from the published ones (42% of the absolute temperature; +162 K with its sign), or 120 K (23%; +40 K) if their carbon can become graphite, against 85 K for guessing their median. Many of the published ones are only upper bounds, and one is disputed. On the old cases, which are no test of the changes, it grew the metal in 19 of the 24 that did (RPBE in 4, and rev-vdW-DF2 in 2 if every adsorbate crowds every other), and wrongly in 3 of the 11 that didn't. It was off by 78 K (16%; +58 K) in 18 lowest reported temperatures of growth, against 47 K for guessing, and by 267 K (50%; +255 K) in 8 of decomposition, or 126 K (24%; +37 K) with graphite, against 86 K. Temperatures outside 50 to 650 °C count as those ends, and without graphite 9 of the 15 precursors didn't decompose below 650 °C. Most of the processes that grew the metal burn the ligands of Ru, Rh or Ir, and none confirms the model's growth from a chloride, or of a silicide or an aluminide. The model also missed our pass mark on published processes for Co, Cu, Ni, Pt, W and four nitrides, with no silicide or aluminide among them. They were listed beforehand, but the model was then changed after runs on closely related cycles, and a few weren't calculated. In rev-vdW-DF2 it grew the metal in 13 of 15 that did (7 if every adsorbate crowds every other, and 4 in RPBE), though two of those were only a Cu precursor's own decomposition. The count stayed at 13 until more of nitrogen's steps were added, which made it 14, but that came after these results had been seen, so the gain is no test. It grew the metal in just 2 of 12 more that had been set aside as poorer tests. It grew a conducting nitride in 2 of 10 that did, and only from 450 °C. Of 28 that gave an oxide, another nitride or nothing, it wrongly grew the conductor in 11 (4 with that crowding), and nothing in 14. With O₂ or O₃ as the only co-reactant, all 12 processes of Co, Cu, Ni and W really gave oxides, but it gave the metal in 7. It was off by a mean 122 K (23% of the absolute temperature; +89 K with its sign) in 11 lowest reported temperatures of growth, most of all on the nitrides, against 79 K for guessing their median. In 11 temperatures of decomposition, many only bounds and none on Cu or Ni, it was off by 264 K (51%; +264 K), or 135 K (26%; +84 K) with graphite, against 66 K. Those figures count as 650 °C the 2 that didn't grow below that, and the 7 that didn't decompose (1 with graphite)."], "members": [{"member": "(CH3)2NNH2", "note": "None up to 923 K in rev-vdW-DF2, r²SCAN+rVV10, optB88-vdW and RPBE. With shared crowding, 723 K. The cycles already deposit from 698 K in rev-vdW-DF2 (solid C), 773 K in r²SCAN+rVV10 (solid C) and 623 K in optB88-vdW (solid C), and only the favouring of that solid keeps this from counting. How much of it would form wasn't calculated. The precursor's carbon has no sink in the model's main runs, so any that stays shuts the face, and limits the growth by assumption. A lack of deposition by the precursor alone, or a window's upper end, is therefore no sign that it's stable. In the other limit, if its carbon can also become graphite with no barrier, which may be too easy, the precursor alone first goes on depositing at 250 °C in rev-vdW-DF2. Only bare C atoms and chains become graphite, so any other fragments can jam the face, and delay that by over 100 K."}, {"member": "(CH3)3CNH2", "note": "None up to 923 K in rev-vdW-DF2, r²SCAN+rVV10, optB88-vdW and RPBE. The precursor's carbon has no sink in the model's main runs, so any that stays shuts the face, and limits the growth by assumption. A lack of deposition by the precursor alone, or a window's upper end, is therefore no sign that it's stable. In the other limit, if its carbon can also become graphite with no barrier, which may be too easy, the precursor alone first goes on depositing at 250 °C in rev-vdW-DF2. Only bare C atoms and chains become graphite, so any other fragments can jam the face, and delay that by over 100 K."}, {"member": "CH3CH(CH3)OH", "note": "None up to 923 K in rev-vdW-DF2, r²SCAN+rVV10, optB88-vdW and RPBE. The precursor's carbon has no sink in the model's main runs, so any that stays shuts the face, and limits the growth by assumption. A lack of deposition by the precursor alone, or a window's upper end, is therefore no sign that it's stable. In the other limit, if its carbon can also become graphite with no barrier, which may be too easy, the precursor alone first goes on depositing at 250 °C in rev-vdW-DF2. Only bare C atoms and chains become graphite, so any other fragments can jam the face, and delay that by over 100 K."}, {"member": "CH3CH2I and then H2", "note": "None up to 923 K in rev-vdW-DF2, optB88-vdW and RPBE. The cycles already deposit from 648 K in rev-vdW-DF2 (solid C), 573 K in r²SCAN+rVV10 (solid C) and 573 K in optB88-vdW (solid C), and only the favouring of that solid keeps this from counting. How much of it would form wasn't calculated. The precursor's carbon has no sink in the model's main runs, so any that stays shuts the face, and limits the growth by assumption. A lack of deposition by the precursor alone, or a window's upper end, is therefore no sign that it's stable. In the other limit, if its carbon can also become graphite with no barrier, which may be too easy, the precursor alone first goes on depositing at 250 °C in rev-vdW-DF2. Only bare C atoms and chains become graphite, so any other fragments can jam the face, and delay that by over 100 K.", "r²SCAN+rVV10": 673.0}, {"member": "CH3CH2OH", "note": "None up to 923 K in rev-vdW-DF2, r²SCAN+rVV10, optB88-vdW and RPBE. The precursor's carbon has no sink in the model's main runs, so any that stays shuts the face, and limits the growth by assumption. A lack of deposition by the precursor alone, or a window's upper end, is therefore no sign that it's stable. In the other limit, if its carbon can also become graphite with no barrier, which may be too easy, the precursor alone first goes on depositing at 250 °C in rev-vdW-DF2. Only bare C atoms and chains become graphite, so any other fragments can jam the face, and delay that by over 100 K."}, {"member": "CH3OH", "note": "None up to 923 K in rev-vdW-DF2, r²SCAN+rVV10, optB88-vdW and RPBE. The precursor's carbon has no sink in the model's main runs, so any that stays shuts the face, and limits the growth by assumption. A lack of deposition by the precursor alone, or a window's upper end, is therefore no sign that it's stable. In the other limit, if its carbon can also become graphite with no barrier, which may be too easy, the precursor alone first goes on depositing at 250 °C in rev-vdW-DF2. Only bare C atoms and chains become graphite, so any other fragments can jam the face, and delay that by over 100 K."}, {"member": "H2", "note": "None up to 923 K in rev-vdW-DF2, optB88-vdW and RPBE. The cycles already deposit from 623 K in rev-vdW-DF2 (solid C), 573 K in r²SCAN+rVV10 (solid C) and 573 K in optB88-vdW (solid C), and only the favouring of that solid keeps this from counting. How much of it would form wasn't calculated. The precursor's carbon has no sink in the model's main runs, so any that stays shuts the face, and limits the growth by assumption. A lack of deposition by the precursor alone, or a window's upper end, is therefore no sign that it's stable. In the other limit, if its carbon can also become graphite with no barrier, which may be too easy, the precursor alone first goes on depositing at 250 °C in rev-vdW-DF2. Only bare C atoms and chains become graphite, so any other fragments can jam the face, and delay that by over 100 K.", "r²SCAN+rVV10": 673.0}, {"member": "H2O", "note": "None up to 923 K in RPBE. With shared crowding, none. The cycles already deposit from 548 K in rev-vdW-DF2 (solid C), 573 K in r²SCAN+rVV10 (solid C) and 548 K in optB88-vdW (solid C), and only the favouring of that solid keeps this from counting. How much of it would form wasn't calculated. At 350 °C rev-vdW-DF2 favours solid C after Ru(cymene)(tmm), by 0.77 eV an atom; and RuO2 after H2O, by 0.19 eV an atom. The model keeps such atoms on top, for another dose to remove, so a real film may be less pure, or that solid. The precursor's carbon has no sink in the model's main runs, so any that stays shuts the face, and limits the growth by assumption. A lack of deposition by the precursor alone, or a window's upper end, is therefore no sign that it's stable. In the other limit, if its carbon can also become graphite with no barrier, which may be too easy, the precursor alone first goes on depositing at 250 °C in rev-vdW-DF2. Only bare C atoms and chains become graphite, so any other fragments can jam the face, and delay that by over 100 K.", "rev-vdW-DF2": 573.0, "r²SCAN+rVV10": 623.0, "optB88-vdW": 573.0}, {"member": "HCHO", "note": "None up to 923 K in rev-vdW-DF2, r²SCAN+rVV10, optB88-vdW and RPBE. The cycles already deposit from 748 K in rev-vdW-DF2 (solid C), 823 K in r²SCAN+rVV10 (solid C) and 773 K in optB88-vdW (solid C), and only the favouring of that solid keeps this from counting. How much of it would form wasn't calculated. The precursor's carbon has no sink in the model's main runs, so any that stays shuts the face, and limits the growth by assumption. A lack of deposition by the precursor alone, or a window's upper end, is therefore no sign that it's stable. In the other limit, if its carbon can also become graphite with no barrier, which may be too easy, the precursor alone first goes on depositing at 250 °C in rev-vdW-DF2. Only bare C atoms and chains become graphite, so any other fragments can jam the face, and delay that by over 100 K."}, {"member": "HCOOH", "note": "None up to 923 K in RPBE. With shared crowding, none. The cycles already deposit from 623 K in rev-vdW-DF2 (solid C), 623 K in r²SCAN+rVV10 (solid C) and 623 K in optB88-vdW (solid C), and only the favouring of that solid keeps this from counting. How much of it would form wasn't calculated. At 400 °C rev-vdW-DF2 favours solid C after Ru(cymene)(tmm), by 0.79 eV an atom. The model keeps such atoms on top, for another dose to remove, so a real film may be less pure, or that solid. The precursor's carbon has no sink in the model's main runs, so any that stays shuts the face, and limits the growth by assumption. A lack of deposition by the precursor alone, or a window's upper end, is therefore no sign that it's stable. In the other limit, if its carbon can also become graphite with no barrier, which may be too easy, the precursor alone first goes on depositing at 250 °C in rev-vdW-DF2. Only bare C atoms and chains become graphite, so any other fragments can jam the face, and delay that by over 100 K.", "rev-vdW-DF2": 673.0, "r²SCAN+rVV10": 698.0, "optB88-vdW": 648.0}, {"member": "HI and then H2", "note": "None up to 923 K in rev-vdW-DF2, optB88-vdW and RPBE. The cycles already deposit from 623 K in rev-vdW-DF2 (solid C), 573 K in r²SCAN+rVV10 (solid C) and 573 K in optB88-vdW (solid C), and only the favouring of that solid keeps this from counting. How much of it would form wasn't calculated. The precursor's carbon has no sink in the model's main runs, so any that stays shuts the face, and limits the growth by assumption. A lack of deposition by the precursor alone, or a window's upper end, is therefore no sign that it's stable. In the other limit, if its carbon can also become graphite with no barrier, which may be too easy, the precursor alone first goes on depositing at 250 °C in rev-vdW-DF2. Only bare C atoms and chains become graphite, so any other fragments can jam the face, and delay that by over 100 K.", "r²SCAN+rVV10": 648.0}, {"member": "N2H4", "note": "None up to 923 K in RPBE. With shared crowding, 798 K. The cycles already deposit from 598 K in rev-vdW-DF2 (solid C), 623 K in r²SCAN+rVV10 (solid C) and 573 K in optB88-vdW (solid C), and only the favouring of that solid keeps this from counting. How much of it would form wasn't calculated. At 375 °C rev-vdW-DF2 favours solid C after Ru(cymene)(tmm), by 0.78 eV an atom. The model keeps such atoms on top, for another dose to remove, so a real film may be less pure, or that solid. The precursor's carbon has no sink in the model's main runs, so any that stays shuts the face, and limits the growth by assumption. A lack of deposition by the precursor alone, or a window's upper end, is therefore no sign that it's stable. In the other limit, if its carbon can also become graphite with no barrier, which may be too easy, the precursor alone first goes on depositing at 250 °C in rev-vdW-DF2. Only bare C atoms and chains become graphite, so any other fragments can jam the face, and delay that by over 100 K.", "rev-vdW-DF2": 623.0, "r²SCAN+rVV10": 648.0, "optB88-vdW": 598.0}, {"member": "N2O", "note": "None up to 923 K in RPBE. With shared crowding, none. The cycles already deposit from 548 K in rev-vdW-DF2 (solid C), 573 K in r²SCAN+rVV10 (solid C) and 548 K in optB88-vdW (solid C), and only the favouring of that solid keeps this from counting. How much of it would form wasn't calculated. At 350 °C rev-vdW-DF2 favours solid C after Ru(cymene)(tmm), by 0.78 eV an atom; and RuO2 after N2O, by 0.03 eV an atom. The model keeps such atoms on top, for another dose to remove, so a real film may be less pure, or that solid. The precursor's carbon has no sink in the model's main runs, so any that stays shuts the face, and limits the growth by assumption. A lack of deposition by the precursor alone, or a window's upper end, is therefore no sign that it's stable. In the other limit, if its carbon can also become graphite with no barrier, which may be too easy, the precursor alone first goes on depositing at 250 °C in rev-vdW-DF2. Only bare C atoms and chains become graphite, so any other fragments can jam the face, and delay that by over 100 K.", "rev-vdW-DF2": 573.0, "r²SCAN+rVV10": 623.0, "optB88-vdW": 598.0}, {"member": "NH3", "note": "None up to 923 K in RPBE. With shared crowding, none. The cycles already deposit from 623 K in rev-vdW-DF2 (solid C), 673 K in r²SCAN+rVV10 (solid C) and 648 K in optB88-vdW (solid C), and only the favouring of that solid keeps this from counting. How much of it would form wasn't calculated. The precursor's carbon has no sink in the model's main runs, so any that stays shuts the face, and limits the growth by assumption. A lack of deposition by the precursor alone, or a window's upper end, is therefore no sign that it's stable. In the other limit, if its carbon can also become graphite with no barrier, which may be too easy, the precursor alone first goes on depositing at 250 °C in rev-vdW-DF2. Only bare C atoms and chains become graphite, so any other fragments can jam the face, and delay that by over 100 K.", "rev-vdW-DF2": 698.0, "r²SCAN+rVV10": 748.0, "optB88-vdW": 698.0}, {"member": "NH3 and then H2", "note": "None up to 923 K in RPBE. With shared crowding, none. The cycles already deposit from 598 K in rev-vdW-DF2 (solid C), 573 K in r²SCAN+rVV10 (solid C) and 573 K in optB88-vdW (solid C), and only the favouring of that solid keeps this from counting. How much of it would form wasn't calculated. At 400 °C rev-vdW-DF2 favours solid C after Ru(cymene)(tmm), by 0.79 eV an atom; and C after NH3, by 0.41 eV an atom. The model keeps such atoms on top, for another dose to remove, so a real film may be less pure, or that solid. The precursor's carbon has no sink in the model's main runs, so any that stays shuts the face, and limits the growth by assumption. A lack of deposition by the precursor alone, or a window's upper end, is therefore no sign that it's stable. In the other limit, if its carbon can also become graphite with no barrier, which may be too easy, the precursor alone first goes on depositing at 250 °C in rev-vdW-DF2. Only bare C atoms and chains become graphite, so any other fragments can jam the face, and delay that by over 100 K.", "rev-vdW-DF2": 673.0, "r²SCAN+rVV10": 648.0, "optB88-vdW": 698.0}, {"member": "O2", "note": "None up to 923 K in RPBE. With shared crowding, none. The cycles already deposit from 548 K in rev-vdW-DF2 (solid RuO2), 573 K in r²SCAN+rVV10 (solid RuO2) and 548 K in optB88-vdW (solid RuO2), and only the favouring of that solid keeps this from counting. How much of it would form wasn't calculated. At 350 °C rev-vdW-DF2 favours solid C after Ru(cymene)(tmm), by 0.78 eV an atom; and RuO2 after O2, by 0.64 eV an atom. The model keeps such atoms on top, for another dose to remove, so a real film may be less pure, or that solid. The precursor's carbon has no sink in the model's main runs, so any that stays shuts the face, and limits the growth by assumption. A lack of deposition by the precursor alone, or a window's upper end, is therefore no sign that it's stable. In the other limit, if its carbon can also become graphite with no barrier, which may be too easy, the precursor alone first goes on depositing at 250 °C in rev-vdW-DF2. Only bare C atoms and chains become graphite, so any other fragments can jam the face, and delay that by over 100 K. RuO2 leaves as fast as its vapour pressure in the model allows at 500 °C in RPBE. That rate is an upper bound, and the pressure can be several powers of ten off, so any etching, onset or end of growth there is unsure. Up to 400 °C the film is etched as RuO4 in only some functionals (350 to 400 °C in RPBE), so that may be their error.", "rev-vdW-DF2": 573.0, "r²SCAN+rVV10": 623.0, "optB88-vdW": 573.0}, {"member": "O2 and then CH3OH", "note": "None up to 923 K in RPBE. With shared crowding, none. At 300 °C rev-vdW-DF2 favours solid C after Ru(cymene)(tmm), by 0.83 eV an atom; and RuO2 after O2, by 0.68 eV an atom; and C after CH3OH, by 0.34 eV an atom. The model keeps such atoms on top, for another dose to remove, so a real film may be less pure, or that solid. The precursor's carbon has no sink in the model's main runs, so any that stays shuts the face, and limits the growth by assumption. A lack of deposition by the precursor alone, or a window's upper end, is therefore no sign that it's stable. In the other limit, if its carbon can also become graphite with no barrier, which may be too easy, the precursor alone first goes on depositing at 250 °C in rev-vdW-DF2. Only bare C atoms and chains become graphite, so any other fragments can jam the face, and delay that by over 100 K. RuO2 leaves as fast as its vapour pressure in the model allows at 500 °C in RPBE. That rate is an upper bound, and the pressure can be several powers of ten off, so any etching, onset or end of growth there is unsure. Up to 400 °C the film is etched as RuO4 in only some functionals (325 to 400 °C in RPBE), so that may be their error.", "rev-vdW-DF2": 448.0, "r²SCAN+rVV10": 473.0, "optB88-vdW": 473.0}, {"member": "O2 and then H2", "note": "None up to 923 K in RPBE. With shared crowding, 848 K. At 300 °C rev-vdW-DF2 favours solid C after Ru(cymene)(tmm), by 0.82 eV an atom; and RuO2 after O2, by 0.68 eV an atom. The model keeps such atoms on top, for another dose to remove, so a real film may be less pure, or that solid. The precursor's carbon has no sink in the model's main runs, so any that stays shuts the face, and limits the growth by assumption. A lack of deposition by the precursor alone, or a window's upper end, is therefore no sign that it's stable. In the other limit, if its carbon can also become graphite with no barrier, which may be too easy, the precursor alone first goes on depositing at 250 °C in rev-vdW-DF2. Only bare C atoms and chains become graphite, so any other fragments can jam the face, and delay that by over 100 K. RuO2 leaves as fast as its vapour pressure in the model allows at 500 °C in RPBE. That rate is an upper bound, and the pressure can be several powers of ten off, so any etching, onset or end of growth there is unsure. Up to 400 °C the film is etched as RuO4 in only some functionals (350 to 400 °C in RPBE), so that may be their error.", "rev-vdW-DF2": 448.0, "r²SCAN+rVV10": 473.0, "optB88-vdW": 473.0}, {"member": "O2 and then NH3", "note": "None up to 923 K in RPBE. With shared crowding, 773 K. The cycles already deposit from 548 K in rev-vdW-DF2 (solid RuO2), 573 K in r²SCAN+rVV10 (solid RuO2) and 548 K in optB88-vdW (solid RuO2), and only the favouring of that solid keeps this from counting. How much of it would form wasn't calculated. At 350 °C rev-vdW-DF2 favours solid C after Ru(cymene)(tmm), by 0.78 eV an atom; and RuO2 after O2, by 0.64 eV an atom; and RuO2 after NH3, by 0.34 eV an atom. The model keeps such atoms on top, for another dose to remove, so a real film may be less pure, or that solid. The precursor's carbon has no sink in the model's main runs, so any that stays shuts the face, and limits the growth by assumption. A lack of deposition by the precursor alone, or a window's upper end, is therefore no sign that it's stable. In the other limit, if its carbon can also become graphite with no barrier, which may be too easy, the precursor alone first goes on depositing at 250 °C in rev-vdW-DF2. Only bare C atoms and chains become graphite, so any other fragments can jam the face, and delay that by over 100 K. RuO2 leaves as fast as its vapour pressure in the model allows at 500 °C in RPBE. That rate is an upper bound, and the pressure can be several powers of ten off, so any etching, onset or end of growth there is unsure. Up to 400 °C the film is etched as RuO4 in only some functionals (350 to 400 °C in RPBE), so that may be their error.", "rev-vdW-DF2": 573.0, "r²SCAN+rVV10": 623.0, "optB88-vdW": 573.0}, {"member": "O3", "note": "None up to 923 K in RPBE. With shared crowding, none. The cycles already deposit from 548 K in rev-vdW-DF2 (solid RuO2), 573 K in r²SCAN+rVV10 (solid RuO2) and 548 K in optB88-vdW (solid RuO2), and only the favouring of that solid keeps this from counting. How much of it would form wasn't calculated. At 350 °C rev-vdW-DF2 favours solid C after Ru(cymene)(tmm), by 0.78 eV an atom; and RuO2 after O3, by 0.77 eV an atom. The model keeps such atoms on top, for another dose to remove, so a real film may be less pure, or that solid. The precursor's carbon has no sink in the model's main runs, so any that stays shuts the face, and limits the growth by assumption. A lack of deposition by the precursor alone, or a window's upper end, is therefore no sign that it's stable. In the other limit, if its carbon can also become graphite with no barrier, which may be too easy, the precursor alone first goes on depositing at 250 °C in rev-vdW-DF2. Only bare C atoms and chains become graphite, so any other fragments can jam the face, and delay that by over 100 K. Up to 400 °C the film is etched as RuO4 in only some functionals (350 to 400 °C in RPBE), so that may be their error.", "rev-vdW-DF2": 573.0, "r²SCAN+rVV10": 623.0, "optB88-vdW": 573.0}, {"member": "O3 and then H2", "note": "None up to 923 K in RPBE. With shared crowding, 873 K. At 300 °C rev-vdW-DF2 favours solid C after Ru(cymene)(tmm), by 0.82 eV an atom; and RuO2 after O3, by 0.80 eV an atom. The model keeps such atoms on top, for another dose to remove, so a real film may be less pure, or that solid. The precursor's carbon has no sink in the model's main runs, so any that stays shuts the face, and limits the growth by assumption. A lack of deposition by the precursor alone, or a window's upper end, is therefore no sign that it's stable. In the other limit, if its carbon can also become graphite with no barrier, which may be too easy, the precursor alone first goes on depositing at 250 °C in rev-vdW-DF2. Only bare C atoms and chains become graphite, so any other fragments can jam the face, and delay that by over 100 K. Up to 400 °C the film is etched as RuO4 in only some functionals (350 to 400 °C in RPBE), so that may be their error.", "rev-vdW-DF2": 448.0, "r²SCAN+rVV10": 473.0, "optB88-vdW": 473.0}, {"member": "chd", "note": "None up to 923 K in rev-vdW-DF2, r²SCAN+rVV10, optB88-vdW and RPBE. The precursor's carbon has no sink in the model's main runs, so any that stays shuts the face, and limits the growth by assumption. A lack of deposition by the precursor alone, or a window's upper end, is therefore no sign that it's stable. In the other limit, if its carbon can also become graphite with no barrier, which may be too easy, the precursor alone first goes on depositing at 250 °C in rev-vdW-DF2. Only bare C atoms and chains become graphite, so any other fragments can jam the face, and delay that by over 100 K."}], "agreement": {"margin": 25.0, "all methods": {"on_each_member's_sign": {"agree": 12, "disagree": 0}, "on_each_pair's_order": {"agree": 39, "disagree": 1, "too_close_to_tell": 26}}, "rev-vdW-DF2 against r²SCAN+rVV10": {"on_each_member's_sign": {"agree": 12, "disagree": 0}, "on_each_pair's_order": {"agree": 39, "disagree": 0, "too_close_to_tell": 27}, "mean_difference": -33.3, "mean_absolute_difference_as_percent_of_the_mean_size": 6.2, "mean_absolute_difference_in_changes_between_members_as_percent_of_their_mean_size": 22.7}, "optB88-vdW against r²SCAN+rVV10": {"on_each_member's_sign": {"agree": 12, "disagree": 0}, "on_each_pair's_order": {"agree": 40, "disagree": 1, "too_close_to_tell": 25}, "mean_difference": -27.1, "mean_absolute_difference_as_percent_of_the_mean_size": 5.8, "mean_absolute_difference_in_changes_between_members_as_percent_of_their_mean_size": 34.8}}}, {"quantity": "the width of the film's window of self-limited growth up to 400 °C, in K (25 for each temperature in it)", "methods_and_checks": ["Our own mean-field simulations of thermal ALD on one face of the film, every 25 °C from 50 to 650 °C, with rate constants from plane-wave DFT: rev-vdW-DF2's structures and vibrations, and each functional's single points. Doses are 10 Pa of the precursor for 2 s and 100 Pa of each co-reactant for 10 s. optB88-vdW is close kin to rev-vdW-DF2, and RPBE has no dispersion, which can give a molecule a false barrier to landing. The model has only the film's own surface and buries free carbon only where a quantity says so, so it can miss the decomposition that ends a real window. It assumes that by-products never return, so that an uphill cycle can run, that a dose of Si or B limits itself, and that just one layer of a compound film can react in a cycle, and mixes freely. It also assumes that H and a co-reactant's own species don't crowd the precursor's, though in DFT's layers they do. Many windows rest on that, so a note gives rev-vdW-DF2's value with shared crowding where it differs. Each cycle has its own list of steps, whose choice can change a carbon-bearing precursor's growth hundreds of times, and decide whether there is any. A full layer can jam, since a step's products need their whole size in it, which can give a false lack of growth. Growth can be very sensitive to those sizes: making one residue 7% smaller cut one cycle's a hundredfold, and giving fragments that differ only in H their own sizes, in place of one, moved some onsets by over 200 K, in several functionals alike. Growth counts as the film's where it's near its composition, the precursor doesn't go on depositing with its residues, and no one foreign solid stays favoured, with over one atom a nm² of its foreign elements on the face, through all the doses (in unlimited growth, the precursor's) of the last cycle, or of most of the last ones where they swing. One usually is after some dose, so a real film may be impure. Growth doesn't count as self-limited where a longer dose of the precursor, or of a co-reactant with Al or Zn, was found to raise the deposit steeply, to several layers. All four functionals put every checked deposition from a halide, a carbonyl or RuO4 too far uphill, by about half of its enthalpy's mean size, so a lack of growth, or etching, may be false even where they agree. This model missed our pass mark against published processes (70% of each outcome right, and temperatures within 50 K, better than guessing their median and 75% in order). So did an earlier version, whose cases guided its changes. It ran at its own doses, on flat faces, and is fitted to no case, but wasn't built blind to any. Growth counted, self-limited or not, at any temperature that the paper tried, unless one foreign solid stayed favoured. The figures are rev-vdW-DF2's. Its new cases are too few for a pass. Of 6 processes that grew the metal, it grew it in 3, but all of those are just old cases with one more dose. In 6 that grew an oxide or a nitride, it grew no metal, but nothing else either. For 7 precursors, its temperatures of decomposition were a mean 219 K from the published ones (42% of the absolute temperature; +162 K with its sign), or 120 K (23%; +40 K) if their carbon can become graphite, against 85 K for guessing their median. Many of the published ones are only upper bounds, and one is disputed. On the old cases, which are no test of the changes, it grew the metal in 19 of the 24 that did (RPBE in 4, and rev-vdW-DF2 in 2 if every adsorbate crowds every other), and wrongly in 3 of the 11 that didn't. It was off by 78 K (16%; +58 K) in 18 lowest reported temperatures of growth, against 47 K for guessing, and by 267 K (50%; +255 K) in 8 of decomposition, or 126 K (24%; +37 K) with graphite, against 86 K. Temperatures outside 50 to 650 °C count as those ends, and without graphite 9 of the 15 precursors didn't decompose below 650 °C. Most of the processes that grew the metal burn the ligands of Ru, Rh or Ir, and none confirms the model's growth from a chloride, or of a silicide or an aluminide. The model also missed our pass mark on published processes for Co, Cu, Ni, Pt, W and four nitrides, with no silicide or aluminide among them. They were listed beforehand, but the model was then changed after runs on closely related cycles, and a few weren't calculated. In rev-vdW-DF2 it grew the metal in 13 of 15 that did (7 if every adsorbate crowds every other, and 4 in RPBE), though two of those were only a Cu precursor's own decomposition. The count stayed at 13 until more of nitrogen's steps were added, which made it 14, but that came after these results had been seen, so the gain is no test. It grew the metal in just 2 of 12 more that had been set aside as poorer tests. It grew a conducting nitride in 2 of 10 that did, and only from 450 °C. Of 28 that gave an oxide, another nitride or nothing, it wrongly grew the conductor in 11 (4 with that crowding), and nothing in 14. With O₂ or O₃ as the only co-reactant, all 12 processes of Co, Cu, Ni and W really gave oxides, but it gave the metal in 7. It was off by a mean 122 K (23% of the absolute temperature; +89 K with its sign) in 11 lowest reported temperatures of growth, most of all on the nitrides, against 79 K for guessing their median. In 11 temperatures of decomposition, many only bounds and none on Cu or Ni, it was off by 264 K (51%; +264 K), or 135 K (26%; +84 K) with graphite, against 66 K. Those figures count as 650 °C the 2 that didn't grow below that, and the 7 that didn't decompose (1 with graphite)."], "members": [{"member": "(CH3)2NNH2", "note": "The precursor's carbon has no sink in the model's main runs, so any that stays shuts the face, and limits the growth by assumption. A lack of deposition by the precursor alone, or a window's upper end, is therefore no sign that it's stable. In the other limit, if its carbon can also become graphite with no barrier, which may be too easy, the precursor alone first goes on depositing at 250 °C in rev-vdW-DF2. Only bare C atoms and chains become graphite, so any other fragments can jam the face, and delay that by over 100 K.", "rev-vdW-DF2": 0.0, "r²SCAN+rVV10": 0.0, "optB88-vdW": 0.0, "RPBE": 0.0}, {"member": "(CH3)3CNH2", "note": "The precursor's carbon has no sink in the model's main runs, so any that stays shuts the face, and limits the growth by assumption. A lack of deposition by the precursor alone, or a window's upper end, is therefore no sign that it's stable. In the other limit, if its carbon can also become graphite with no barrier, which may be too easy, the precursor alone first goes on depositing at 250 °C in rev-vdW-DF2. Only bare C atoms and chains become graphite, so any other fragments can jam the face, and delay that by over 100 K.", "rev-vdW-DF2": 0.0, "r²SCAN+rVV10": 0.0, "optB88-vdW": 0.0, "RPBE": 0.0}, {"member": "CH3CH(CH3)OH", "note": "The precursor's carbon has no sink in the model's main runs, so any that stays shuts the face, and limits the growth by assumption. A lack of deposition by the precursor alone, or a window's upper end, is therefore no sign that it's stable. In the other limit, if its carbon can also become graphite with no barrier, which may be too easy, the precursor alone first goes on depositing at 250 °C in rev-vdW-DF2. Only bare C atoms and chains become graphite, so any other fragments can jam the face, and delay that by over 100 K.", "rev-vdW-DF2": 0.0, "r²SCAN+rVV10": 0.0, "optB88-vdW": 0.0, "RPBE": 0.0}, {"member": "CH3CH2I and then H2", "note": "The precursor's carbon has no sink in the model's main runs, so any that stays shuts the face, and limits the growth by assumption. A lack of deposition by the precursor alone, or a window's upper end, is therefore no sign that it's stable. In the other limit, if its carbon can also become graphite with no barrier, which may be too easy, the precursor alone first goes on depositing at 250 °C in rev-vdW-DF2. Only bare C atoms and chains become graphite, so any other fragments can jam the face, and delay that by over 100 K.", "rev-vdW-DF2": 0.0, "r²SCAN+rVV10": 25.0, "optB88-vdW": 0.0, "RPBE": 0.0}, {"member": "CH3CH2OH", "note": "The precursor's carbon has no sink in the model's main runs, so any that stays shuts the face, and limits the growth by assumption. A lack of deposition by the precursor alone, or a window's upper end, is therefore no sign that it's stable. In the other limit, if its carbon can also become graphite with no barrier, which may be too easy, the precursor alone first goes on depositing at 250 °C in rev-vdW-DF2. Only bare C atoms and chains become graphite, so any other fragments can jam the face, and delay that by over 100 K.", "rev-vdW-DF2": 0.0, "r²SCAN+rVV10": 0.0, "optB88-vdW": 0.0, "RPBE": 0.0}, {"member": "CH3OH", "note": "The precursor's carbon has no sink in the model's main runs, so any that stays shuts the face, and limits the growth by assumption. A lack of deposition by the precursor alone, or a window's upper end, is therefore no sign that it's stable. In the other limit, if its carbon can also become graphite with no barrier, which may be too easy, the precursor alone first goes on depositing at 250 °C in rev-vdW-DF2. Only bare C atoms and chains become graphite, so any other fragments can jam the face, and delay that by over 100 K.", "rev-vdW-DF2": 0.0, "r²SCAN+rVV10": 0.0, "optB88-vdW": 0.0, "RPBE": 0.0}, {"member": "H2", "note": "The precursor's carbon has no sink in the model's main runs, so any that stays shuts the face, and limits the growth by assumption. A lack of deposition by the precursor alone, or a window's upper end, is therefore no sign that it's stable. In the other limit, if its carbon can also become graphite with no barrier, which may be too easy, the precursor alone first goes on depositing at 250 °C in rev-vdW-DF2. Only bare C atoms and chains become graphite, so any other fragments can jam the face, and delay that by over 100 K.", "rev-vdW-DF2": 0.0, "r²SCAN+rVV10": 25.0, "optB88-vdW": 0.0, "RPBE": 0.0}, {"member": "H2O", "note": "With shared crowding, 0 K. The precursor's own deposition leaves 0 K of rev-vdW-DF2's window if its carbon can also become graphite with no barrier. At 350 °C rev-vdW-DF2 favours solid C after Ru(cymene)(tmm), by 0.77 eV an atom; and RuO2 after H2O, by 0.19 eV an atom. The model keeps such atoms on top, for another dose to remove, so a real film may be less pure, or that solid. The precursor's carbon has no sink in the model's main runs, so any that stays shuts the face, and limits the growth by assumption. A lack of deposition by the precursor alone, or a window's upper end, is therefore no sign that it's stable. In the other limit, if its carbon can also become graphite with no barrier, which may be too easy, the precursor alone first goes on depositing at 250 °C in rev-vdW-DF2. Only bare C atoms and chains become graphite, so any other fragments can jam the face, and delay that by over 100 K.", "rev-vdW-DF2": 125.0, "r²SCAN+rVV10": 75.0, "optB88-vdW": 125.0, "RPBE": 0.0}, {"member": "HCHO", "note": "The precursor's carbon has no sink in the model's main runs, so any that stays shuts the face, and limits the growth by assumption. A lack of deposition by the precursor alone, or a window's upper end, is therefore no sign that it's stable. In the other limit, if its carbon can also become graphite with no barrier, which may be too easy, the precursor alone first goes on depositing at 250 °C in rev-vdW-DF2. Only bare C atoms and chains become graphite, so any other fragments can jam the face, and delay that by over 100 K.", "rev-vdW-DF2": 0.0, "r²SCAN+rVV10": 0.0, "optB88-vdW": 0.0, "RPBE": 0.0}, {"member": "HCOOH", "note": "With shared crowding, 0 K. The precursor's own deposition leaves 0 K of rev-vdW-DF2's window if its carbon can also become graphite with no barrier. At 400 °C rev-vdW-DF2 favours solid C after Ru(cymene)(tmm), by 0.79 eV an atom. The model keeps such atoms on top, for another dose to remove, so a real film may be less pure, or that solid. The precursor's carbon has no sink in the model's main runs, so any that stays shuts the face, and limits the growth by assumption. A lack of deposition by the precursor alone, or a window's upper end, is therefore no sign that it's stable. In the other limit, if its carbon can also become graphite with no barrier, which may be too easy, the precursor alone first goes on depositing at 250 °C in rev-vdW-DF2. Only bare C atoms and chains become graphite, so any other fragments can jam the face, and delay that by over 100 K.", "rev-vdW-DF2": 25.0, "r²SCAN+rVV10": 0.0, "optB88-vdW": 50.0, "RPBE": 0.0}, {"member": "HI and then H2", "note": "The precursor's carbon has no sink in the model's main runs, so any that stays shuts the face, and limits the growth by assumption. A lack of deposition by the precursor alone, or a window's upper end, is therefore no sign that it's stable. In the other limit, if its carbon can also become graphite with no barrier, which may be too easy, the precursor alone first goes on depositing at 250 °C in rev-vdW-DF2. Only bare C atoms and chains become graphite, so any other fragments can jam the face, and delay that by over 100 K.", "rev-vdW-DF2": 0.0, "r²SCAN+rVV10": 50.0, "optB88-vdW": 0.0, "RPBE": 0.0}, {"member": "N2H4", "note": "With shared crowding, 0 K. The precursor's own deposition leaves 0 K of rev-vdW-DF2's window if its carbon can also become graphite with no barrier. At 375 °C rev-vdW-DF2 favours solid C after Ru(cymene)(tmm), by 0.78 eV an atom. The model keeps such atoms on top, for another dose to remove, so a real film may be less pure, or that solid. The precursor's carbon has no sink in the model's main runs, so any that stays shuts the face, and limits the growth by assumption. A lack of deposition by the precursor alone, or a window's upper end, is therefore no sign that it's stable. In the other limit, if its carbon can also become graphite with no barrier, which may be too easy, the precursor alone first goes on depositing at 250 °C in rev-vdW-DF2. Only bare C atoms and chains become graphite, so any other fragments can jam the face, and delay that by over 100 K.", "rev-vdW-DF2": 75.0, "r²SCAN+rVV10": 50.0, "optB88-vdW": 100.0, "RPBE": 0.0}, {"member": "N2O", "note": "With shared crowding, 0 K. The precursor's own deposition leaves 0 K of rev-vdW-DF2's window if its carbon can also become graphite with no barrier. At 350 °C rev-vdW-DF2 favours solid C after Ru(cymene)(tmm), by 0.78 eV an atom; and RuO2 after N2O, by 0.03 eV an atom. The model keeps such atoms on top, for another dose to remove, so a real film may be less pure, or that solid. The precursor's carbon has no sink in the model's main runs, so any that stays shuts the face, and limits the growth by assumption. A lack of deposition by the precursor alone, or a window's upper end, is therefore no sign that it's stable. In the other limit, if its carbon can also become graphite with no barrier, which may be too easy, the precursor alone first goes on depositing at 250 °C in rev-vdW-DF2. Only bare C atoms and chains become graphite, so any other fragments can jam the face, and delay that by over 100 K.", "rev-vdW-DF2": 125.0, "r²SCAN+rVV10": 75.0, "optB88-vdW": 100.0, "RPBE": 0.0}, {"member": "NH3", "note": "The precursor's carbon has no sink in the model's main runs, so any that stays shuts the face, and limits the growth by assumption. A lack of deposition by the precursor alone, or a window's upper end, is therefore no sign that it's stable. In the other limit, if its carbon can also become graphite with no barrier, which may be too easy, the precursor alone first goes on depositing at 250 °C in rev-vdW-DF2. Only bare C atoms and chains become graphite, so any other fragments can jam the face, and delay that by over 100 K.", "rev-vdW-DF2": 0.0, "r²SCAN+rVV10": 0.0, "optB88-vdW": 0.0, "RPBE": 0.0}, {"member": "NH3 and then H2", "note": "With shared crowding, 0 K. The precursor's own deposition leaves 0 K of rev-vdW-DF2's window if its carbon can also become graphite with no barrier. At 400 °C rev-vdW-DF2 favours solid C after Ru(cymene)(tmm), by 0.79 eV an atom; and C after NH3, by 0.41 eV an atom. The model keeps such atoms on top, for another dose to remove, so a real film may be less pure, or that solid. The precursor's carbon has no sink in the model's main runs, so any that stays shuts the face, and limits the growth by assumption. A lack of deposition by the precursor alone, or a window's upper end, is therefore no sign that it's stable. In the other limit, if its carbon can also become graphite with no barrier, which may be too easy, the precursor alone first goes on depositing at 250 °C in rev-vdW-DF2. Only bare C atoms and chains become graphite, so any other fragments can jam the face, and delay that by over 100 K.", "rev-vdW-DF2": 25.0, "r²SCAN+rVV10": 50.0, "optB88-vdW": 0.0, "RPBE": 0.0}, {"member": "O2", "note": "With shared crowding, 0 K. The precursor's own deposition leaves 0 K of rev-vdW-DF2's window if its carbon can also become graphite with no barrier. At 350 °C rev-vdW-DF2 favours solid C after Ru(cymene)(tmm), by 0.78 eV an atom; and RuO2 after O2, by 0.64 eV an atom. The model keeps such atoms on top, for another dose to remove, so a real film may be less pure, or that solid. The precursor's carbon has no sink in the model's main runs, so any that stays shuts the face, and limits the growth by assumption. A lack of deposition by the precursor alone, or a window's upper end, is therefore no sign that it's stable. In the other limit, if its carbon can also become graphite with no barrier, which may be too easy, the precursor alone first goes on depositing at 250 °C in rev-vdW-DF2. Only bare C atoms and chains become graphite, so any other fragments can jam the face, and delay that by over 100 K. RuO2 leaves as fast as its vapour pressure in the model allows at 500 °C in RPBE. That rate is an upper bound, and the pressure can be several powers of ten off, so any etching, onset or end of growth there is unsure. Up to 400 °C the film is etched as RuO4 in only some functionals (350 to 400 °C in RPBE), so that may be their error.", "rev-vdW-DF2": 125.0, "r²SCAN+rVV10": 75.0, "optB88-vdW": 125.0, "RPBE": 0.0}, {"member": "O2 and then CH3OH", "note": "With shared crowding, 0 K. The precursor's own deposition leaves 75 K of rev-vdW-DF2's window if its carbon can also become graphite with no barrier. At 300 °C rev-vdW-DF2 favours solid C after Ru(cymene)(tmm), by 0.83 eV an atom; and RuO2 after O2, by 0.68 eV an atom; and C after CH3OH, by 0.34 eV an atom. The model keeps such atoms on top, for another dose to remove, so a real film may be less pure, or that solid. The precursor's carbon has no sink in the model's main runs, so any that stays shuts the face, and limits the growth by assumption. A lack of deposition by the precursor alone, or a window's upper end, is therefore no sign that it's stable. In the other limit, if its carbon can also become graphite with no barrier, which may be too easy, the precursor alone first goes on depositing at 250 °C in rev-vdW-DF2. Only bare C atoms and chains become graphite, so any other fragments can jam the face, and delay that by over 100 K. RuO2 leaves as fast as its vapour pressure in the model allows at 500 °C in RPBE. That rate is an upper bound, and the pressure can be several powers of ten off, so any etching, onset or end of growth there is unsure. Up to 400 °C the film is etched as RuO4 in only some functionals (325 to 400 °C in RPBE), so that may be their error.", "rev-vdW-DF2": 250.0, "r²SCAN+rVV10": 225.0, "optB88-vdW": 225.0, "RPBE": 0.0}, {"member": "O2 and then H2", "note": "With shared crowding, 0 K. The precursor's own deposition leaves 75 K of rev-vdW-DF2's window if its carbon can also become graphite with no barrier. At 300 °C rev-vdW-DF2 favours solid C after Ru(cymene)(tmm), by 0.82 eV an atom; and RuO2 after O2, by 0.68 eV an atom. The model keeps such atoms on top, for another dose to remove, so a real film may be less pure, or that solid. The precursor's carbon has no sink in the model's main runs, so any that stays shuts the face, and limits the growth by assumption. A lack of deposition by the precursor alone, or a window's upper end, is therefore no sign that it's stable. In the other limit, if its carbon can also become graphite with no barrier, which may be too easy, the precursor alone first goes on depositing at 250 °C in rev-vdW-DF2. Only bare C atoms and chains become graphite, so any other fragments can jam the face, and delay that by over 100 K. RuO2 leaves as fast as its vapour pressure in the model allows at 500 °C in RPBE. That rate is an upper bound, and the pressure can be several powers of ten off, so any etching, onset or end of growth there is unsure. Up to 400 °C the film is etched as RuO4 in only some functionals (350 to 400 °C in RPBE), so that may be their error.", "rev-vdW-DF2": 250.0, "r²SCAN+rVV10": 225.0, "optB88-vdW": 225.0, "RPBE": 0.0}, {"member": "O2 and then NH3", "note": "With shared crowding, 0 K. The precursor's own deposition leaves 0 K of rev-vdW-DF2's window if its carbon can also become graphite with no barrier. At 350 °C rev-vdW-DF2 favours solid C after Ru(cymene)(tmm), by 0.78 eV an atom; and RuO2 after O2, by 0.64 eV an atom; and RuO2 after NH3, by 0.34 eV an atom. The model keeps such atoms on top, for another dose to remove, so a real film may be less pure, or that solid. The precursor's carbon has no sink in the model's main runs, so any that stays shuts the face, and limits the growth by assumption. A lack of deposition by the precursor alone, or a window's upper end, is therefore no sign that it's stable. In the other limit, if its carbon can also become graphite with no barrier, which may be too easy, the precursor alone first goes on depositing at 250 °C in rev-vdW-DF2. Only bare C atoms and chains become graphite, so any other fragments can jam the face, and delay that by over 100 K. RuO2 leaves as fast as its vapour pressure in the model allows at 500 °C in RPBE. That rate is an upper bound, and the pressure can be several powers of ten off, so any etching, onset or end of growth there is unsure. Up to 400 °C the film is etched as RuO4 in only some functionals (350 to 400 °C in RPBE), so that may be their error.", "rev-vdW-DF2": 125.0, "r²SCAN+rVV10": 75.0, "optB88-vdW": 125.0, "RPBE": 0.0}, {"member": "O3", "note": "With shared crowding, 0 K. The precursor's own deposition leaves 0 K of rev-vdW-DF2's window if its carbon can also become graphite with no barrier. At 350 °C rev-vdW-DF2 favours solid C after Ru(cymene)(tmm), by 0.78 eV an atom; and RuO2 after O3, by 0.77 eV an atom. The model keeps such atoms on top, for another dose to remove, so a real film may be less pure, or that solid. The precursor's carbon has no sink in the model's main runs, so any that stays shuts the face, and limits the growth by assumption. A lack of deposition by the precursor alone, or a window's upper end, is therefore no sign that it's stable. In the other limit, if its carbon can also become graphite with no barrier, which may be too easy, the precursor alone first goes on depositing at 250 °C in rev-vdW-DF2. Only bare C atoms and chains become graphite, so any other fragments can jam the face, and delay that by over 100 K. Up to 400 °C the film is etched as RuO4 in only some functionals (350 to 400 °C in RPBE), so that may be their error.", "rev-vdW-DF2": 125.0, "r²SCAN+rVV10": 75.0, "optB88-vdW": 125.0, "RPBE": 0.0}, {"member": "O3 and then H2", "note": "With shared crowding, 0 K. The precursor's own deposition leaves 75 K of rev-vdW-DF2's window if its carbon can also become graphite with no barrier. At 300 °C rev-vdW-DF2 favours solid C after Ru(cymene)(tmm), by 0.82 eV an atom; and RuO2 after O3, by 0.80 eV an atom. The model keeps such atoms on top, for another dose to remove, so a real film may be less pure, or that solid. The precursor's carbon has no sink in the model's main runs, so any that stays shuts the face, and limits the growth by assumption. A lack of deposition by the precursor alone, or a window's upper end, is therefore no sign that it's stable. In the other limit, if its carbon can also become graphite with no barrier, which may be too easy, the precursor alone first goes on depositing at 250 °C in rev-vdW-DF2. Only bare C atoms and chains become graphite, so any other fragments can jam the face, and delay that by over 100 K. Up to 400 °C the film is etched as RuO4 in only some functionals (350 to 400 °C in RPBE), so that may be their error.", "rev-vdW-DF2": 250.0, "r²SCAN+rVV10": 225.0, "optB88-vdW": 225.0, "RPBE": 0.0}, {"member": "chd", "note": "The precursor's carbon has no sink in the model's main runs, so any that stays shuts the face, and limits the growth by assumption. A lack of deposition by the precursor alone, or a window's upper end, is therefore no sign that it's stable. In the other limit, if its carbon can also become graphite with no barrier, which may be too easy, the precursor alone first goes on depositing at 250 °C in rev-vdW-DF2. Only bare C atoms and chains become graphite, so any other fragments can jam the face, and delay that by over 100 K.", "rev-vdW-DF2": 0.0, "r²SCAN+rVV10": 0.0, "optB88-vdW": 0.0, "RPBE": 0.0}], "agreement": {"margin": 25.0, "all methods but RPBE": {"on_each_member's_sign": {"agree": 9, "disagree": 0, "too_close_to_tell": 13}, "on_each_pair's_order": {"agree": 121, "disagree": 2, "too_close_to_tell": 108}}, "all methods": {"on_each_member's_sign": {"agree": 0, "disagree": 0, "too_close_to_tell": 22}, "on_each_pair's_order": {"agree": 0, "disagree": 2, "too_close_to_tell": 229}}, "r²SCAN+rVV10 against rev-vdW-DF2": {"on_each_member's_sign": {"agree": 9, "disagree": 0, "too_close_to_tell": 13}, "on_each_pair's_order": {"agree": 121, "disagree": 0, "too_close_to_tell": 110}, "mean_difference": -11.4, "mean_absolute_difference_as_percent_of_the_mean_size": 33.3, "mean_absolute_difference_in_changes_between_members_as_percent_of_their_mean_size": 34.5}, "optB88-vdW against rev-vdW-DF2": {"on_each_member's_sign": {"agree": 9, "disagree": 0, "too_close_to_tell": 13}, "on_each_pair's_order": {"agree": 135, "disagree": 0, "too_close_to_tell": 96}, "mean_difference": -3.41, "mean_absolute_difference_as_percent_of_the_mean_size": 11.7, "mean_absolute_difference_in_changes_between_members_as_percent_of_their_mean_size": 14.5}, "RPBE against rev-vdW-DF2": {"on_each_member's_sign": {"agree": 0, "disagree": 0, "too_close_to_tell": 22}, "on_each_pair's_order": {"agree": 0, "disagree": 0, "too_close_to_tell": 231}, "mean_difference": -68.2, "mean_absolute_difference_as_percent_of_the_mean_size": 100.0, "mean_absolute_difference_in_changes_between_members_as_percent_of_their_mean_size": 100.0}}}]}